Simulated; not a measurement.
{"property": "how strain changes a point defect's energies", "host": "4H-SiC", "formula": "SiC", "defect": "B on a site of C paired with P on a site of Si", "symbol": "B_C–P_Si", "method": "Plane-wave PAW DFT, in a supercell of 400 sites with one k-point at Γ, Gaussian smearing of 0.01 eV and no symmetry, at 0 K and without vibrations, dispersion or spin–orbit coupling. Each charge starts from its own lowest site, structure and spin, which a search of many sites, rebonded shapes and random moves had found in r²SCAN and HSE06, without strain and with an older build. HSE06 relaxed the atoms to 0.005 eV/Å without strain, and to 0.01 at each strain of the series. DD-r²SCAN and r²SCAN each moved the atoms again, without strain. Each method has its own lattice and elastic constants, and its cutoff's middle is 390 eV in HSE06, 450 eV in DD-r²SCAN and 450 eV in r²SCAN. DD-r²SCAN is a dielectric-dependent global hybrid on r²SCAN, whose 15.1% of exact exchange is the inverse of r²SCAN's optical permittivity. G₀W₀ gives only the slope of the host's gap, on r²SCAN's orbitals and lattice and among 6×6×2 k-points. Each relaxed cell was searched for lower electronic states, with an open shell's net spin held. A strained one starts from the unstrained structure and magnetic order, so another form may come lower under strain. Dipoles come from the stress less the perfect supercell's, averaged over the defect's own symmetry. Charged formation energies have Kumagai and Oba's correction, with r²SCAN's static permittivity and its slope in the strain. Their dipoles take the band edge's own slope, in place of the program's estimated offset.", "known_error": "Against measurements, and as a share of their mean size, HSE06 missed the volumes of 12 dopants in Si, Ge, GaAs and diamond by 20% on average, the pressure shifts of 16 levels in Si, Ge, GaAs and InP by 19%, and the traceless dipoles of 6 defects in Si and diamond by 26%, with every clear sign right. Most of those levels' shifts are largely the band's own. No other host was checked, and so no oxide or nitride.", "definitions": "Strain and stress are positive in tension. The conventional cell's a lies along x and its b in the plane of x and y, and tensors are listed as xx, yy, zz, yz, xz and xy. The elastic dipole is minus the formation energy's slope in the strain, with the atoms' chemical potentials fixed. The relaxation volume is that energy's slope in the pressure, where 1 Å³ is 6.24 meV/GPa. It's the crystal's change of volume at a fixed number of sites. An atom's listed neighbours are only its nearest, and may leave out bonds that are over about a tenth longer. A charged defect's values depend on where its electrons go, and have the Fermi level tied to the valence band's top unless they name the conduction band. Where a strain splits either edge, dipoles and slopes take its mean, while the series takes the highest valence state and the lowest conduction one. Under biaxial strain the crystal is a film on the named plane with a free face, and under uniaxial stress a bar along the named direction with free sides, both by linear elasticity. Slopes are for the printed orientation under each equivalent plane or direction. The series takes at each sign the one that lowers the energy most, as if the defect could turn. Each charge is oriented and turned by itself, so the difference of two charges' printed slopes needn't be a level's. The values hold only for the printed form and its copies under the host's symmetry. Any form on an unlike site or along an unlike bond (basal instead of along c, or the reverse) wasn't strained, though it can lie close in energy and have slopes of the other sign.", "notes": [], "host_crystal": {"space_group": "P6_3mc", "a_b_c_Å": {"HSE06": [3.073, 3.073, 10.056], "DD-r²SCAN": [3.069, 3.069, 10.048], "r²SCAN": [3.078, 3.078, 10.077]}, "volume_per_atom_Å3": {"HSE06": 10.28, "DD-r²SCAN": 10.25, "r²SCAN": 10.33}, "bulk_modulus_GPa": {"HSE06": 233, "DD-r²SCAN": 235, "r²SCAN": 227}, "elastic_constants_in_HSE06_GPa": {"C11": 528, "C12": 115, "C13": 58, "C33": 577, "C44": 171, "C66": 207}, "band_gap_eV": {"HSE06": 3.15, "DD-r²SCAN": 3.51, "r²SCAN": 2.61}, "gap_under_pressure_meV_per_GPa": {"HSE06": 2.4, "DD-r²SCAN": 3.0, "r²SCAN": 2.2, "G₀W₀": 4.4}, "dipole_to_add_per_unit_charge_for_the_conduction_band_in_HSE06_eV": [-2.6, -2.6, 6.7, 0.0, 0.0, 0.0]}, "states": [{"charge": 1, "net_spin_μB": 1, "structure_in_HSE06": {"point_group_within_0.04_Å": "1", "in_words": "One P has 3 C at 1.82 Å and 1 B at 1.86 Å, and lies on a site of Si, which in the perfect crystal has 4 neighbours at a mean 1.88 Å. One B has 1 P at 1.86 Å and 3 Si at 1.95 to 2.02 Å, and lies on a site of C, which in the perfect crystal has 4 neighbours at a mean 1.88 Å. The largest moments, in μB, are 0.22 on B and 0.10 on Si.", "nearest_atoms_Å": ["P 0.01 0.02 -0.93", "B -0.01 -0.02 0.93", "C 1.50 0.88 -1.51", "C 0.01 -1.71 -1.51", "C -1.48 0.88 -1.51", "Si -1.59 -0.89 1.66", "Si 1.62 -0.86 1.68", "Si 0.04 1.86 1.69"]}, "Bader_charges_and_volumes_in_HSE06": "P +1.55 e and 9.1 Å³; B -1.41 e and 13.3 Å³; the perfect host's C -2.87 e and 16.3 Å³; the perfect host's Si +2.87 e and 4.3 Å³", "elastic_dipole_eV": {"HSE06": [6.1, -0.6, 4.0, -0.1, 0.1, 2.9], "DD-r²SCAN": [5.2, 0.5, 4.2, 0.0, 0.1, 4.1], "r²SCAN": [6.6, -0.3, 3.9, -0.2, -0.1, 2.6]}, "relaxation_volume_Å3": {"HSE06": 2.2, "DD-r²SCAN": 2.3, "r²SCAN": 2.4}, "relaxation_volume_with_the_Fermi_level_at_the_conduction_band_Å3": {"HSE06": 2.6, "DD-r²SCAN": 2.7, "r²SCAN": 2.8}, "slopes_of_the_formation_energy": {"meV_per_%_of_biaxial_strain": {"(0 0 1)": {"HSE06": -47, "DD-r²SCAN": -50, "r²SCAN": -56}}, "meV_per_%_of_strain_under_uniaxial_stress": {"[1 0 0]": {"HSE06": -59, "DD-r²SCAN": -48, "r²SCAN": -64}, "[1 1 0]": {"HSE06": -29, "DD-r²SCAN": -48, "r²SCAN": -29}, "[0 1 0]": {"HSE06": 33, "DD-r²SCAN": 37, "r²SCAN": 25}}}}, {"charge": 0, "net_spin_μB": 0, "structure_in_HSE06": {"point_group_within_0.1_Å": "3m", "in_words": "One P has 3 C at 1.83 Å and 1 B at 1.84 Å, and lies on a site of Si, which in the perfect crystal has 4 neighbours at a mean 1.88 Å. One B has 1 P at 1.84 Å and 3 Si at 1.94 Å, and lies on a site of C, which in the perfect crystal has 4 neighbours at a mean 1.88 Å.", "nearest_atoms_Å": ["P 0.00 0.00 -0.92", "B 0.00 0.00 0.92", "C 1.49 0.86 -1.54", "C 0.00 -1.72 -1.54", "C -1.49 0.86 -1.54", "Si -1.57 -0.91 1.61", "Si 0.00 1.81 1.61", "Si 1.57 -0.91 1.61"]}, "Bader_charges_and_volumes_in_HSE06": "P +1.52 e and 9.1 Å³; B -1.74 e and 13.7 Å³", "elastic_dipole_eV": {"HSE06": [3.3, 3.3, 3.6, 0.0, 0.0, 0.0], "DD-r²SCAN": [3.4, 3.4, 3.8, 0.0, 0.0, 0.0], "r²SCAN": [3.4, 3.4, 3.7, 0.0, 0.0, 0.0]}, "relaxation_volume_Å3": {"HSE06": 2.3, "DD-r²SCAN": 2.4, "r²SCAN": 2.5}, "slopes_of_the_formation_energy": {"meV_per_%_of_biaxial_strain": {"(0 0 1)": {"HSE06": -59, "DD-r²SCAN": -62, "r²SCAN": -62}}, "meV_per_%_of_strain_under_uniaxial_stress": {"[1 0 0], [1 1 0], [0 1 0]": {"HSE06": -23, "DD-r²SCAN": -25, "r²SCAN": -25}}}}], "levels": [{"transition": "(+1/0)", "above_the_valence_band_eV": {"HSE06": 0.19, "DD-r²SCAN": 0.34, "r²SCAN": 0.01}, "growth_of_its_distance_from_the_valence_band_meV_per_GPa": {"HSE06": 1, "DD-r²SCAN": 1, "r²SCAN": 0}, "growth_of_its_distance_from_the_conduction_band_meV_per_GPa": {"HSE06": 1, "DD-r²SCAN": 2, "r²SCAN": 2}}], "agreement_of_the_methods": "Each of the defect's volumes and slopes has 3 methods. Of the 9 that aren't close to zero, they agree on every sign, and their range is a median 10% of the largest size.", "series_in_HSE06": {"hydrostatic_pressure": {"volume_change_%": [-1.5, 0.0, 1.5], "pressure_GPa": [3.6, 0.0, -3.38], "band_gap_eV": [3.154, 3.146, 3.137], "charge_+1": {"change_in_formation_energy_meV": [47, 0, -48], "the_same_at_the_conduction_band_meV": [55, 0, -57], "mean_distance_from_P_to_its_3_nearest_C_Å": [1.811, 1.82, 1.829], "mean_distance_from_B_to_its_1_nearest_P_Å": [1.852, 1.861, 1.87]}, "charge_0": {"change_in_formation_energy_meV": [51, 0, -51], "mean_distance_from_P_to_its_3_nearest_C_Å": [1.82, 1.829, 1.838], "mean_distance_from_B_to_its_1_nearest_P_Å": [1.834, 1.844, 1.854]}, "(+1/0)_above_the_valence_band_eV": [0.194, 0.191, 0.188]}, "biaxial_strain_on_(0 0 1)": {"strain_%": [-2.0, -1.0, 0.0, 1.0, 2.0], "stress_GPa": [-13.71, -6.58, 0.0, 6.06, 11.62], "volume_change_per_unit_strain": 1.8, "band_gap_eV": [2.986, 3.073, 3.146, 3.145, 3.042], "rise_of_the_valence_top_beyond_its_mean_slope_meV": [14, 3, 0, 62, 158], "charge_+1": {"change_in_formation_energy_meV": [91, 46, 0, 11, 47], "the_same_at_the_conduction_band_meV": [-68, -27, 0, 10, -57], "mean_distance_from_P_to_its_3_nearest_C_Å": [1.792, 1.806, 1.82, 1.834, 1.849], "mean_distance_from_B_to_its_1_nearest_P_Å": [1.854, 1.858, 1.861, 1.864, 1.867]}, "charge_0": {"change_in_formation_energy_meV": [114, 58, 0, -59, -120], "mean_distance_from_P_to_its_3_nearest_C_Å": [1.801, 1.815, 1.829, 1.843, 1.858], "mean_distance_from_B_to_its_1_nearest_P_Å": [1.835, 1.839, 1.844, 1.848, 1.851]}, "(+1/0)_above_the_valence_band_eV": [0.214, 0.203, 0.191, 0.121, 0.025]}, "uniaxial_stress_along_[1 0 0]_unless_another_is_named": {"strain_%": [-1.0, 0.0, 1.0], "stress_GPa": [-5.12, 0.0, 4.87], "volume_change_per_unit_strain": 0.71, "band_gap_eV": [3.04, 3.146, 3.068], "rise_of_the_valence_top_beyond_its_mean_slope_meV": [55, 0, 50], "charge_+1": {"direction": ["[0 1 0]", null, "[1 0 0]"], "change_in_formation_energy_meV": [12, 0, -17], "the_same_at_the_conduction_band_meV": [-94, 0, -95], "mean_distance_from_P_to_its_3_nearest_C_Å": [1.814, 1.82, 1.826], "mean_distance_from_B_to_its_1_nearest_P_Å": [1.86, 1.861, 1.863]}, "charge_0": {"change_in_formation_energy_meV": [23, 0, -23], "mean_distance_from_P_to_its_3_nearest_C_Å": [1.823, 1.829, 1.835], "mean_distance_from_B_to_its_1_nearest_P_Å": [1.842, 1.844, 1.845]}, "(+1/0)_above_the_valence_band_eV": [0.202, 0.191, 0.185]}}, "run_times": ["HSE06 relaxation and search for lower states of the perfect supercell, in the DFT code (400 atoms): 36 s on one H200.", "HSE06 relaxation and search for lower states, in the DFT code, 2 runs (400 atoms): 34 to 37 s each on one H100.", "HSE06 relaxations and searches for lower states under strain of the perfect supercell, in the DFT code, 4 runs (400 atoms): 63 to 113 s each on one H200.", "HSE06 relaxations and searches for lower states under strain, in the DFT code, 2 runs (400 atoms): 216 to 259 s each on one H100.", "DD-r²SCAN relaxation and search for lower states of the perfect supercell, in the DFT code (400 atoms): 45 s on one H100.", "DD-r²SCAN relaxation and search for lower states, in the DFT code, 2 runs (400 atoms): 45 to 67 s each on one H100.", "r²SCAN relaxation and search for lower states of the perfect supercell, in the DFT code (400 atoms): 122 s on 16 vCPUs (AMD EPYC).", "r²SCAN relaxation and search for lower states, in the DFT code, 2 runs (400 atoms): 160 to 1,305 s each on 16 vCPUs (Intel Xeon)."]}